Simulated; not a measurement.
{"material": "F-43m SiGe(110) on P-3m1 SrMg₂Sb₂(0001)", "family": "junctions of semiconductors and insulators", "design": {"substrate": "SrMg2Sb2", "film": "SiGe", "fit": 1}, "method": "One abrupt interface between two stoichiometric slabs in vacuum, at 0 K, with the film strained to the substrate. Indices are on the axes of each space group's standard setting. Each crystal was relaxed beforehand in r²SCAN+rVV10 in VASP. The learned potential PET-MAD ranked its faces and endings, and with D3 chose the arrangement, and but for magnetic metals and some other magnets set the film's thinning and inner displacements and each slab's far face, which DFT holds as they are. r²SCAN+rVV10 in our DFT code (PAW, 480 eV, dipole correction) relaxed up to 6 Å on each side of the interface, and the same atoms of each slab alone, for up to three pairs of endings. The values are those of the pair with the highest work of separation less the cost of its two cuts, which is the potential's less what the bare slabs gain in DFT. Band edges are those of the unstrained bulk crystals in HSE06, plus any spin–orbit shift from r²SCAN in VASP, lined up by the atoms' potentials in each slab's middle, and followed to the interface along any field there.", "check_against_measurements": {"summary": "The valence offsets were compared with published measurements on 103 pairs, whatever face was measured, and the conduction offsets on 40, many of them derived from measured gaps. They were 0.91 and 0.93 eV off (root mean square). Half of the valence offsets were within 0.38 eV, but 19 missed by over 1 eV, and the worst by 3.9 eV. Sorted afterwards, those with a face that is said to be made neutral by a partly filled plane, or with a warning of a field, did no better than predicting no change, and those with a gap of over 6 eV were about 1.2 eV off. The work and the dipole are unchecked. About a fifth of the library was added after this comparison: most of its magnets, ordered alloys and semimetals, every crystal of over 24 atoms, and those with Pr, Nd or a noble gas.", "properties": {"valence offset": {"bar": "missed, with a mean error in a change of 0.92 eV, against a bar of 0.35 and 1.76 for predicting no change", "least_change_taken_as_resolved": "0.95 eV"}, "conduction offset": {"bar": "missed, with a mean error in a change of 0.70 eV, against a bar of 0.35 and 1.42 for predicting no change", "least_change_taken_as_resolved": "0.95 eV"}}}, "known_limit": "Our DFT code often warns that a k-mesh, which is shifted off Γ, lacks the crystal's symmetry. For 107 bulk crystals with that warning, the HSE06 gaps were within 0.1 eV of VASP's. Its effect on the slabs is untested.", "warnings": ["Nothing tests how far the two crystals would react in time, or whether this interface could be grown. Other faces, endings or oxygen contents can give very different values."], "caution": "Some of these results are doubtful; see the notes after them.", "substrate": {"formula": "SrMg2Sb2", "space_group": "P-3m1", "lattice_lengths_A": [4.714, 4.714, 7.824], "face": "(0001)", "cells_in_the_ending": 1, "outer_planes_before_relaxing": "Mg, Sb at 0.9 Å, Sr at 2.9 Å", "on_the_relaxed_bare_face": "each element's outermost atom lies at a depth of 0.0 Å for Mg, 0.6 Å for Sb and 2.7 Å for Sr", "hse06_gap_eV": 1.29, "r2scan_rvv10_gap_without_spin_orbit_coupling_eV": 1.3, "spin_orbit_coupling_included": true, "bare_ionisation_energy_eV": 4.08, "bare_electron_affinity_eV": 2.78}, "film": {"formula": "SiGe", "space_group": "F-43m", "lattice_lengths_A": [5.53, 5.53, 5.53], "face": "(110)", "cells_in_the_ending": 1, "outer_planes_before_relaxing": "SiGe, SiGe at 2.0 Å", "on_the_relaxed_bare_face": "each element's outermost atom lies at a depth of 0.0 Å for Ge and 0.7 Å for Si", "note": "The lattice lengths are the unstrained crystal's, and the bare levels the strained film's.", "hse06_gap_eV": 1.01, "r2scan_rvv10_gap_without_spin_orbit_coupling_eV": 0.72, "spin_orbit_coupling_included": true, "bare_ionisation_energy_eV": 5.17, "bare_electron_affinity_eV": 4.16}, "fit": "6 cells of SiGe(110) on 7 of SrMg₂Sb₂(0001), with [1-10] along [1-100], in 134.7 Å² and 261 atoms; the film is strained by +4.4% and −0.6% in the plane and −0.6% along its normal", "values": {"valence_offset_eV": 0.31, "conduction_offset_eV": 0.03, "work_of_separation_J_per_m2": 0.92, "shortest_distance_across_A": 2.52, "interface_dipole_eV": 1.4, "alignment": "between types I and II, as the two conduction edges are nearly level"}, "standard_errors": {}, "definitions": {"valence_offset_eV": "The film's valence edge less the substrate's.", "conduction_offset_eV": "The film's conduction edge less the substrate's.", "work_of_separation_J_per_m2": "The energy to part the interface into two relaxed slabs, with the film still strained.", "shortest_distance_across_A": "The shortest distance between an atom of the substrate and one of the film.", "interface_dipole_eV": "How far joining raises the film's levels against the substrate's, from where a common vacuum level puts them."}, "search": ["the learned potential PET-MAD, with D3's dispersion, relaxed 32 placings, and has a work of separation of 1.01 J/m² for this one", "SrMg₂Sb₂ ends, before relaxing and in one cell of its face, in Mg, Sb at 0.9 Å, Sr at 2.9 Å", "SiGe ends, before relaxing and in one cell of its face, in SiGe, SiGe at 2.0 Å", "the far face of SiGe, away from the interface, is capped with hydrogen, which the count of atoms includes"], "other_endings": [], "bonding": "shortest distance across 2.52 Å (Ge–Mg, the film's atom first); contacts within 1.17 times their covalent radii and 0.7 Å of both atoms' shortest: Ge–Mg 4.5 per nm² at 2.52–2.83 Å, Si–Mg 2.2 per nm² at 2.62–2.83 Å, Si–Sb 3.0 per nm² at 2.68–2.82 Å, Ge–Sb 0.7 per nm² at 2.94 Å", "structure": {"cell_A": [[0.0, 8.164, 0.0], [-16.498, -4.082, 0.0], [0.0, 0.0, 60.48]], "symbols": "Mg Sb Sr Sb Mg Mg Sb Sr Sb Mg Mg Sb Sr Sb Mg Mg Sb Sr Sb Mg Mg Sb Sr Sb Mg Mg Sb Sr Sb Mg Mg Sb Sr Sb Mg Mg Sb Sr Sb Mg Mg Sb Sr Sb Mg Mg Sb Sr Sb Mg Mg Sb Sr Sb Mg Mg Sb Sr Sb Mg Mg Sb Sr Sb Mg Mg Sb Sr Sb Mg Mg Sb Sr Sb Mg Mg Sb Sr Sb Mg Mg Sb Sr Sb Mg Mg Sb Sr Sb Mg Mg Sb Sr Sb Mg Mg Sb Sr Sb Mg Mg Sb Sr Sb Mg Ge Si Ge Si Ge Si Ge Si Ge Si Ge Si Ge Si Ge Si Ge Si Ge Si Ge Si Ge Si H H Ge Si Ge Si Ge Si Ge Si Ge Si Ge Si Ge Si Ge Si Ge Si Ge Si Ge Si Ge Si H H Ge Si Ge Si Ge Si Ge Si Ge Si Ge Si Ge Si Ge Si Ge Si Ge Si Ge Si Ge Si H H Ge Si Ge Si Ge Si Ge Si Ge Si Ge Si Ge Si Ge Si Ge Si Ge Si Ge Si Ge Si H H Ge Si Ge Si Ge Si Ge Si Ge Si Ge Si Ge Si Ge Si Ge Si Ge Si Ge Si Ge Si H H Ge Si Ge Si Ge Si Ge Si Ge Si Ge Si Ge Si Ge Si Ge Si Ge Si Ge Si Ge Si H H", "substrate_atoms": 105, "positions_from_the_learned_potential_A": [[-11.79, 1.36, 7.3], [-14.14, 2.72, 7.86], [-14.14, 0.0, 9.97], [-11.78, 1.36, 11.96], [-14.14, 2.72, 12.85], [-11.78, 1.36, 14.86], [-14.14, 2.72, 15.75], [-14.14, 0.0, 17.77], [-11.78, 1.36, 19.78], [-14.14, 2.72, 20.68], [-11.78, 1.36, 22.68], [-14.14, 2.72, 23.58], [-14.13, 0.01, 25.56], [-11.56, 1.11, 28.12], [-13.86, 2.86, 28.19], [-7.07, 1.36, 7.3], [-9.43, 2.72, 7.86], [-9.42, 0.0, 9.97], [-7.07, 1.36, 11.96], [-9.43, 2.72, 12.85], [-7.07, 1.36, 14.86], [-9.43, 2.72, 15.75], [-9.43, -0.0, 17.77], [-7.07, 1.36, 19.78], [-9.43, 2.72, 20.68], [-7.07, 1.36, 22.68], [-9.43, 2.72, 23.58], [-9.52, -0.15, 25.63], [-7.09, 1.37, 26.9], [-9.24, 2.64, 28.03], [-9.43, 5.45, 7.3], [-11.79, -1.36, 7.86], [-11.78, 4.08, 9.97], [-9.43, 5.44, 11.96], [-11.78, -1.36, 12.85], [-9.43, 5.44, 14.86], [-11.78, -1.36, 15.75], [-11.78, 4.08, 17.77], [-9.43, 5.44, 19.78], [-11.78, -1.36, 20.68], [-9.43, 5.44, 22.68], [-11.78, -1.36, 23.58], [-11.73, 4.03, 25.48], [-9.77, 5.37, 27.77], [-12.28, -1.63, 28.61], [-2.36, 1.36, 7.3], [-4.72, 2.72, 7.86], [-4.71, 0.0, 9.97], [-2.36, 1.36, 11.96], [-4.71, 2.72, 12.85], [-2.36, 1.36, 14.86], [-4.71, 2.72, 15.75], [-4.71, -0.0, 17.77], [-2.36, 1.36, 19.78], [-4.71, 2.72, 20.68], [-2.36, 1.36, 22.68], [-4.71, 2.72, 23.58], [-4.6, 0.04, 25.62], [-2.47, 1.68, 27.86], [-6.06, 2.77, 29.04], [-4.72, 5.45, 7.3], [-7.07, -1.36, 7.86], [-7.07, 4.08, 9.97], [-4.71, 5.44, 11.96], [-7.07, -1.36, 12.85], [-4.71, 5.44, 14.86], [-7.07, -1.36, 15.75], [-7.07, 4.08, 17.77], [-4.71, 5.44, 19.78], [-7.07, -1.36, 20.68], [-4.71, 5.44, 22.68], [-7.07, -1.36, 23.58], [-7.06, 4.22, 25.58], [-4.88, 5.41, 27.87], [-6.52, -0.58, 28.8], [-14.14, -2.72, 7.3], [-0.0, 2.72, 7.86], [-16.5, -4.08, 9.97], [-14.14, -2.72, 11.96], [-0.0, 2.72, 12.85], [-14.14, -2.72, 14.86], [-0.0, 2.72, 15.75], [0.0, 0.0, 17.77], [-14.14, -2.72, 19.78], [-0.0, 2.72, 20.68], [-14.14, -2.72, 22.68], [-0.0, 2.72, 23.58], [-0.06, 8.12, 25.53], [-14.16, -2.81, 26.97], [-16.29, -1.74, 28.47], [-0.0, 5.45, 7.3], [-2.36, 6.81, 7.86], [-2.35, 4.08, 9.97], [-0.0, 5.44, 11.96], [-2.36, 6.8, 12.85], [-0.0, 5.44, 14.86], [-2.36, 6.8, 15.75], [-2.36, 4.08, 17.77], [-0.0, 5.44, 19.78], [-2.36, 6.8, 20.68], [-0.0, 5.44, 22.68], [-2.36, 6.8, 23.58], [-2.38, 4.12, 25.7], [-16.33, 1.25, 27.95], [-2.09, 7.04, 28.42], [-11.45, 5.07, 51.91], [-12.75, 3.02, 51.92], [-14.18, -1.06, 50.01], [-10.01, 5.06, 50.01], [-11.43, 5.06, 48.06], [-12.77, -1.07, 48.07], [-14.18, -1.07, 46.12], [-10.02, 5.05, 46.12], [-11.43, 5.05, 44.18], [-12.77, -1.07, 44.18], [-8.68, -1.07, 42.23], [-10.02, 5.05, 42.23], [-11.43, 5.05, 40.29], [-12.77, -1.07, 40.29], [-14.18, -1.07, 38.34], [-10.02, 5.05, 38.34], [-11.43, 5.05, 36.4], [-12.77, -1.07, 36.4], [-14.16, -1.06, 34.46], [-10.05, 5.07, 34.4], [-11.38, 5.13, 32.34], [-12.76, -1.01, 32.5], [-14.08, -1.05, 30.53], [-9.71, 5.18, 30.44], [-10.58, 5.07, 53.18], [-13.61, 3.03, 53.15], [-5.95, 5.07, 51.91], [-7.25, 3.02, 51.92], [-8.68, -1.06, 50.01], [-4.52, 5.06, 50.01], [-5.93, 5.06, 48.06], [-7.27, -1.07, 48.07], [-8.68, -1.07, 46.12], [-4.52, 5.05, 46.12], [-5.93, 5.05, 44.18], [-7.27, -1.07, 44.18], [-3.18, 7.09, 42.23], [-4.52, 5.05, 42.23], [-5.93, 5.05, 40.29], [-7.27, -1.07, 40.29], [-8.68, -1.07, 38.34], [-4.52, 5.05, 38.34], [-5.93, 5.05, 36.4], [-7.27, -1.07, 36.4], [-8.69, -1.08, 34.48], [-4.55, 5.05, 34.4], [-5.95, 5.03, 32.4], [-7.3, -1.05, 32.55], [-8.51, -0.89, 30.5], [-4.39, 4.96, 30.43], [-5.08, 5.07, 53.18], [-8.11, 3.03, 53.15], [-0.45, 5.07, 51.91], [-1.75, 3.02, 51.92], [-3.18, 7.1, 50.01], [-15.51, 0.98, 50.01], [-0.43, 5.06, 48.06], [-1.77, 7.1, 48.07], [-3.18, 7.09, 46.12], [-15.52, 0.97, 46.12], [-0.43, 5.05, 44.18], [-1.77, 7.09, 44.18], [-14.18, 3.01, 42.23], [-15.52, 0.97, 42.23], [-0.43, 5.05, 40.29], [-1.77, 7.09, 40.29], [-3.18, 7.09, 38.34], [-15.52, 0.97, 38.34], [-0.43, 5.05, 36.4], [-1.77, 7.09, 36.4], [-3.19, 7.07, 34.5], [-15.54, 0.96, 34.39], [-0.47, 5.02, 32.4], [-1.78, 7.07, 32.59], [-3.18, 7.06, 30.7], [-15.42, 1.03, 30.51], [-16.08, 0.98, 53.18], [-2.61, 3.03, 53.15], [-11.45, 0.98, 51.91], [-12.75, -1.06, 51.92], [-14.18, 3.02, 50.01], [-10.01, 0.98, 50.01], [-11.43, 0.97, 48.06], [-12.77, 3.02, 48.07], [-14.18, 3.01, 46.12], [-10.02, 0.97, 46.12], [-11.43, 0.97, 44.18], [-12.77, 3.01, 44.18], [-8.68, 3.01, 42.23], [-10.02, 0.97, 42.23], [-11.43, 0.97, 40.29], [-12.77, 3.01, 40.29], [-14.18, 3.01, 38.34], [-10.02, 0.97, 38.34], [-11.43, 0.97, 36.4], [-12.77, 3.01, 36.4], [-14.17, 3.02, 34.45], [-10.03, 0.98, 34.43], [-11.43, 1.04, 32.45], [-12.74, 3.08, 32.51], [-14.2, 3.14, 30.68], [-10.02, 1.07, 30.46], [-10.58, 0.98, 53.18], [-13.61, -1.06, 53.15], [-5.95, 0.98, 51.91], [-7.25, -1.06, 51.92], [-8.68, 3.02, 50.01], [-4.52, 0.98, 50.01], [-5.93, 0.97, 48.06], [-7.27, 3.02, 48.07], [-8.68, 3.01, 46.12], [-4.52, 0.97, 46.12], [-5.93, 0.97, 44.18], [-7.27, 3.01, 44.18], [-3.18, 3.01, 42.23], [-4.52, 0.97, 42.23], [-5.93, 0.97, 40.29], [-7.27, 3.01, 40.29], [-8.68, 3.01, 38.34], [-4.52, 0.97, 38.34], [-5.93, 0.97, 36.4], [-7.27, 3.01, 36.4], [-8.71, 3.03, 34.49], [-4.49, 0.97, 34.5], [-5.95, 0.95, 32.64], [-7.28, 2.99, 32.59], [-8.46, 3.07, 30.55], [-4.77, 0.77, 30.59], [-5.08, 0.98, 53.18], [-8.11, -1.06, 53.15], [-0.45, 0.98, 51.91], [-1.75, 7.11, 51.92], [-3.18, 3.02, 50.01], [-15.51, -3.1, 50.01], [-0.43, 0.97, 48.06], [-1.77, 3.02, 48.07], [-3.18, 3.01, 46.12], [-15.52, -3.11, 46.12], [-0.43, 0.97, 44.18], [-1.77, 3.01, 44.18], [-14.18, -1.07, 42.23], [-15.52, -3.11, 42.23], [-0.43, 0.97, 40.29], [-1.77, 3.01, 40.29], [-3.18, 3.01, 38.34], [-15.52, -3.11, 38.34], [-0.43, 0.97, 36.4], [-1.77, 3.01, 36.4], [-3.18, 3.02, 34.42], [-15.52, -3.1, 34.47], [-0.46, 0.95, 32.56], [-1.81, 2.95, 32.41], [-3.25, 2.69, 30.42], [-15.55, -3.03, 30.67], [-16.08, -3.1, 53.18], [-2.61, 7.11, 53.15]], "relaxed_positions_A": [[-11.79, 1.36, 7.3], [-14.14, 2.72, 7.86], [-14.14, 0.0, 9.97], [-11.78, 1.36, 11.96], [-14.14, 2.72, 12.85], [-11.78, 1.36, 14.86], [-14.14, 2.72, 15.75], [-14.14, 0.0, 17.77], [-11.78, 1.36, 19.78], [-14.14, 2.72, 20.68], [-11.78, 1.36, 22.68], [-14.14, 2.72, 23.58], [-14.15, -0.01, 25.56], [-11.59, 1.15, 28.26], [-13.94, 2.85, 28.25], [-7.07, 1.36, 7.3], [-9.43, 2.72, 7.86], [-9.42, 0.0, 9.97], [-7.07, 1.36, 11.96], [-9.43, 2.72, 12.85], [-7.07, 1.36, 14.86], [-9.43, 2.72, 15.75], [-9.43, 0.0, 17.77], [-7.07, 1.36, 19.78], [-9.43, 2.72, 20.68], [-7.07, 1.36, 22.68], [-9.43, 2.72, 23.58], [-9.53, -0.14, 25.65], [-7.12, 1.38, 26.94], [-9.22, 2.66, 28.11], [-9.43, 5.45, 7.3], [-11.79, -1.36, 7.86], [-11.78, 4.08, 9.97], [-9.43, 5.44, 11.96], [-11.78, -1.36, 12.85], [-9.43, 5.44, 14.86], [-11.78, -1.36, 15.75], [-11.78, 4.08, 17.77], [-9.43, 5.44, 19.78], [-11.78, -1.36, 20.68], [-9.43, 5.44, 22.68], [-11.78, -1.36, 23.58], [-11.73, 4.04, 25.49], [-9.77, 5.37, 27.79], [-12.23, -1.6, 28.64], [-2.36, 1.36, 7.3], [-4.72, 2.72, 7.86], [-4.71, 0.0, 9.97], [-2.36, 1.36, 11.96], [-4.71, 2.72, 12.85], [-2.36, 1.36, 14.86], [-4.71, 2.72, 15.75], [-4.71, 0.0, 17.77], [-2.36, 1.36, 19.78], [-4.71, 2.72, 20.68], [-2.36, 1.36, 22.68], [-4.71, 2.72, 23.58], [-4.65, 0.03, 25.6], [-2.51, 1.63, 27.76], [-6.04, 2.75, 29.08], [-4.72, 5.45, 7.3], [-7.07, -1.36, 7.86], [-7.07, 4.08, 9.97], [-4.71, 5.44, 11.96], [-7.07, -1.36, 12.85], [-4.71, 5.44, 14.86], [-7.07, -1.36, 15.75], [-7.07, 4.08, 17.77], [-4.71, 5.44, 19.78], [-7.07, -1.36, 20.68], [-4.71, 5.44, 22.68], [-7.07, -1.36, 23.58], [-7.08, 4.21, 25.58], [-4.88, 5.43, 27.88], [-6.46, -0.53, 28.85], [-14.14, -2.72, 7.3], [-0.0, 2.72, 7.86], [-16.5, -4.08, 9.97], [-14.14, -2.72, 11.96], [0.0, 2.72, 12.85], [-14.14, -2.72, 14.86], [0.0, 2.72, 15.75], [0.0, 0.0, 17.77], [-14.14, -2.72, 19.78], [0.0, 2.72, 20.68], [-14.14, -2.72, 22.68], [0.0, 2.72, 23.58], [-0.06, 8.14, 25.54], [-14.14, -2.81, 27.06], [-16.39, -1.76, 28.41], [-0.0, 5.45, 7.3], [-2.36, 6.81, 7.86], [-2.35, 4.08, 9.97], [0.0, 5.44, 11.96], [-2.36, 6.8, 12.85], [0.0, 5.44, 14.86], [-2.36, 6.8, 15.75], [-2.36, 4.08, 17.77], [0.0, 5.44, 19.78], [-2.36, 6.8, 20.68], [0.0, 5.44, 22.68], [-2.36, 6.8, 23.58], [-2.42, 4.11, 25.68], [-16.36, 1.21, 27.98], [-2.2, 6.99, 28.37], [-11.39, 5.08, 51.94], [-12.69, 3.04, 51.96], [-14.12, -1.05, 50.04], [-9.95, 5.07, 50.04], [-11.36, 5.07, 48.1], [-12.71, -1.05, 48.1], [-14.12, -1.06, 46.15], [-9.96, 5.07, 46.15], [-11.37, 5.07, 44.21], [-12.71, -1.06, 44.21], [-8.62, -1.06, 42.27], [-9.96, 5.07, 42.26], [-11.37, 5.07, 40.32], [-12.71, -1.06, 40.32], [-14.12, -1.06, 38.38], [-9.96, 5.07, 38.38], [-11.37, 5.07, 36.43], [-12.71, -1.06, 36.43], [-14.1, -1.05, 34.49], [-10.0, 5.08, 34.43], [-11.33, 5.14, 32.37], [-12.71, -0.99, 32.52], [-14.09, -1.05, 30.6], [-9.66, 5.18, 30.49], [-10.51, 5.08, 53.21], [-13.55, 3.04, 53.18], [-5.89, 5.08, 51.94], [-7.19, 3.04, 51.96], [-8.62, -1.05, 50.04], [-4.45, 5.07, 50.04], [-5.87, 5.07, 48.1], [-7.21, -1.05, 48.1], [-8.62, -1.06, 46.15], [-4.46, 5.07, 46.15], [-5.87, 5.07, 44.21], [-7.21, -1.06, 44.21], [-3.12, 7.11, 42.27], [-4.46, 5.07, 42.26], [-5.87, 5.07, 40.32], [-7.21, -1.06, 40.32], [-8.62, -1.06, 38.38], [-4.46, 5.07, 38.38], [-5.87, 5.07, 36.43], [-7.21, -1.06, 36.43], [-8.63, -1.07, 34.51], [-4.49, 5.06, 34.42], [-5.9, 5.03, 32.42], [-7.24, -1.03, 32.58], [-8.47, -0.89, 30.53], [-4.32, 4.99, 30.46], [-5.01, 5.08, 53.21], [-8.05, 3.04, 53.18], [-0.39, 5.08, 51.94], [-1.69, 3.04, 51.96], [-3.12, 7.11, 50.04], [-15.45, 0.99, 50.04], [-0.37, 5.07, 48.1], [-1.71, 7.11, 48.1], [-3.12, 7.11, 46.15], [-15.46, 0.98, 46.15], [-0.37, 5.07, 44.21], [-1.71, 7.11, 44.21], [-14.12, 3.03, 42.27], [-15.46, 0.98, 42.26], [-0.37, 5.07, 40.32], [-1.71, 7.11, 40.32], [-3.12, 7.11, 38.38], [-15.46, 0.98, 38.38], [-0.37, 5.07, 36.43], [-1.71, 7.11, 36.43], [-3.12, 7.08, 34.52], [-15.48, 0.97, 34.42], [-0.42, 5.02, 32.45], [-1.72, 7.1, 32.6], [-3.11, 7.09, 30.71], [-15.41, 1.02, 30.51], [-16.01, 1.0, 53.21], [-2.55, 3.04, 53.18], [-11.39, 1.0, 51.94], [-12.69, -1.04, 51.96], [-14.12, 3.03, 50.04], [-9.95, 0.99, 50.04], [-11.36, 0.99, 48.1], [-12.71, 3.03, 48.1], [-14.12, 3.03, 46.15], [-9.96, 0.98, 46.15], [-11.37, 0.98, 44.21], [-12.71, 3.03, 44.21], [-8.62, 3.03, 42.27], [-9.96, 0.98, 42.26], [-11.37, 0.98, 40.32], [-12.71, 3.03, 40.32], [-14.12, 3.03, 38.38], [-9.96, 0.98, 38.38], [-11.37, 0.98, 36.43], [-12.71, 3.03, 36.43], [-14.12, 3.03, 34.49], [-9.96, 0.99, 34.47], [-11.37, 1.05, 32.52], [-12.69, 3.1, 32.54], [-14.27, 3.14, 30.81], [-9.95, 1.09, 30.56], [-10.51, 1.0, 53.21], [-13.55, -1.04, 53.18], [-5.89, 1.0, 51.94], [-7.19, -1.04, 51.96], [-8.62, 3.03, 50.04], [-4.45, 0.99, 50.04], [-5.87, 0.99, 48.1], [-7.21, 3.03, 48.1], [-8.62, 3.03, 46.15], [-4.46, 0.98, 46.15], [-5.87, 0.98, 44.21], [-7.21, 3.03, 44.21], [-3.12, 3.03, 42.27], [-4.46, 0.98, 42.26], [-5.87, 0.98, 40.32], [-7.21, 3.03, 40.32], [-8.62, 3.03, 38.38], [-4.46, 0.98, 38.38], [-5.87, 0.98, 36.43], [-7.21, 3.03, 36.43], [-8.65, 3.05, 34.53], [-4.43, 0.97, 34.53], [-5.87, 0.96, 32.66], [-7.22, 2.98, 32.65], [-8.4, 3.08, 30.6], [-4.72, 0.77, 30.61], [-5.01, 1.0, 53.21], [-8.05, -1.04, 53.18], [-0.39, 1.0, 51.94], [-1.69, 7.12, 51.96], [-3.12, 3.03, 50.04], [-15.45, -3.09, 50.04], [-0.37, 0.99, 48.1], [-1.71, 3.03, 48.1], [-3.12, 3.03, 46.15], [-15.46, -3.1, 46.15], [-0.37, 0.98, 44.21], [-1.71, 3.03, 44.21], [-14.12, -1.06, 42.27], [-15.46, -3.1, 42.26], [-0.37, 0.98, 40.32], [-1.71, 3.03, 40.32], [-3.12, 3.03, 38.38], [-15.46, -3.1, 38.38], [-0.37, 0.98, 36.43], [-1.71, 3.03, 36.43], [-3.12, 3.03, 34.45], [-15.45, -3.08, 34.5], [-0.35, 0.96, 32.59], [-1.75, 2.94, 32.42], [-3.2, 2.69, 30.41], [-15.59, -3.01, 30.56], [-16.01, -3.08, 53.21], [-2.55, 7.12, 53.18]], "largest_force_eV_per_A": 0.046}, "notes_on_the_results": {"warnings": ["Alone, the slab of SiGe has states deep in its gap, as a face that isn't fully reconstructed does. Its bare levels, the dipole and the work may therefore be far from a real surface's, and so may the line-up where the crystals hardly bond.", "The joined cell has rearranged, moving an atom of Mg in SrMg₂Sb₂ by 1.4 Å, and another search could end elsewhere."]}, "run_times": ["structure search with the learned potential PET-MAD and D3 (261 atoms): 560 s on 16 vCPUs (AMD EPYC).", "r²SCAN+rVV10 potentials and edges of a bulk crystal in our DFT code, 2 runs (2 to 5 atoms): 3 to 6 s each on 16 vCPUs (AMD EPYC).", "HSE06 band edges of a bulk crystal in our DFT code, 2 runs (2 to 5 atoms): 4 to 12 s each on 16 vCPUs (AMD EPYC).", "r²SCAN+rVV10 relaxation of a slab in our DFT code, 3 runs (105 to 261 atoms): 83 to 1,997 s each on 16 vCPUs (AMD EPYC, Intel Xeon).", "r²SCAN+rVV10 single point of a slab in our DFT code (261 atoms): 1,195 s on 60 vCPUs (Intel Xeon).", "r²SCAN+rVV10 single point of a slab in our DFT code, 2 runs (105 to 156 atoms): 179 to 193 s each on 16 vCPUs (AMD EPYC)."]}